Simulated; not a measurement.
{"material": "C2/m Ni₃Sn₄(20-1) on C2/c LaNbO₄(010)", "family": "metals on semiconductors and insulators", "design": {"substrate": "LaNbO4", "film": "Ni3Sn4", "fit": 1}, "method": "One abrupt interface between two stoichiometric slabs in vacuum, at 0 K, with the film strained to the substrate. Indices are on the axes of each space group's standard setting. Each crystal was relaxed beforehand in r²SCAN+rVV10 in VASP. The learned potential PET-MAD ranked its faces and endings, and with D3 chose the arrangement, and but for magnetic metals and some other magnets set the film's thinning and inner displacements and each slab's far face, which DFT holds as they are. r²SCAN+rVV10 in our DFT code (PAW, 480 eV, dipole correction) relaxed up to 6 Å on each side of the interface, and the same atoms of each slab alone, for up to three pairs of endings. The values are those of the pair with the highest work of separation less the cost of its two cuts, which is the potential's less what the bare slabs gain in DFT. Band edges are those of the unstrained bulk crystals in HSE06, plus any spin–orbit shift from r²SCAN in VASP, lined up by the atoms' potentials in each slab's middle, and followed to the interface along any field there.", "check_against_measurements": {"summary": "The barriers were compared with published measurements on 249 pairs, whatever face was measured and with a pair's two barriers related by its measured gap, and were 0.45 eV off for electrons and 0.53 for holes (root mean square), with the largest misses on wide gaps. Their differences between two substrates under one metal beat predicting none, though for electrons only narrowly without the gaps of over 5 eV, but those between two metals on one substrate didn't: they were 0.44 eV off against 0.38, though 70% of those measured at 0.2 eV or more had the right sign. The works were compared with those of 62 pairs, mostly from liquid drops on ceramics or glass and then raised by 28% (the median by which the solid metals' calculated surface energies exceed their liquids' measured surface tensions), and were 0.76 J/m² too high on average, most of all on nitrides, SiC and diamond, and their differences were worse than predicting none (1.04 against 0.54 J/m²). The dipole is unchecked. Where two metals' barriers were calculated to differ by 0.65 eV or more, the measured difference was typically a third of that, so a ranking of metals is the calculation's, and may not hold in real contacts. The 25 electron barriers that were calculated at 0.6 eV or less, with 1.5 eV or more for holes, were 0.5 eV too low on average. About a fifth of the library was added after this comparison: most of its magnets, ordered alloys and semimetals, every crystal of over 24 atoms, and those with Pr, Nd or a noble gas. Eleven electron barriers with those metals, seven of them Cr's, were then 0.77 eV off, or 0.43 without Cr on BN, which was 2.2 eV too low. Three more were stopped unfinished.", "properties": {"electron barrier": {"bar": "missed, with an error in a change of substrate of 0.63 eV, against a bar of 0.40 and 1.31 for predicting no change", "least_change_taken_as_resolved": "0.65 eV"}, "hole barrier": {"bar": "missed, with an error in a change of substrate of 0.80 eV, against a bar of 0.40 and 1.71 for predicting no change", "least_change_taken_as_resolved": "0.8 eV"}}, "failed": {"a barrier's change between two metals on one substrate": "an error of 0.44 eV, against a bar of 0.40 and 0.38 for predicting no change", "work of separation": "an error in a change of 1.04 J/m², against a bar of 0.45 and 0.54 for predicting no change"}}, "known_limit": "Against measurements of liquid metals on crystals with a gap, this method's works of separation did worse than predicting no change. They are those of ideal, clean faces, and can be many times the measured ones, above all on diamond, SiC and nitrides. Our DFT code often warns that a k-mesh, which is shifted off Γ, lacks the crystal's symmetry. For 107 bulk crystals with that warning, the HSE06 gaps were within 0.1 eV of VASP's. Its effect on the slabs is untested.", "warnings": ["Nothing tests how far the two crystals would react in time, or whether this interface could be grown. Other faces, endings or oxygen contents can give very different values."], "substrate": {"formula": "LaNbO4", "space_group": "C2/c", "lattice_lengths_A": [7.321, 11.467, 5.193], "face": "(010)", "cells_in_the_ending": 1, "outer_planes_before_relaxing": "O₂, La at 0.9 Å, Nb at 1.2 Å, O₂ at 2.0 Å", "on_the_relaxed_bare_face": "each element's outermost atom lies at a depth of 0.0 Å for O, 0.9 Å for La and 1.1 Å for Nb", "hse06_gap_eV": 5.26, "r2scan_rvv10_gap_without_spin_orbit_coupling_eV": 4.21, "spin_orbit_coupling_included": true, "bare_ionisation_energy_eV": 7.89, "bare_electron_affinity_eV": 2.63}, "film": {"formula": "Ni3Sn4", "space_group": "C2/m", "lattice_lengths_A": [12.135, 4.041, 5.201], "face": "(20-1)", "cells_in_the_ending": 1, "outer_planes_before_relaxing": "Sn, Ni at 0.3 Å, Ni at 0.7 Å, Ni at 1.2 Å", "on_the_relaxed_bare_face": "each element's outermost atom lies at a depth of 0.0 Å for Sn and 0.5 Å for Ni", "note": "The lattice lengths are the unstrained crystal's, and the bare levels the strained film's.", "bare_work_function_eV": 4.42}, "fit": "3 cells of Ni₃Sn₄(20-1) on 3 of LaNbO₄(010), with [112] along [100], in 86.3 Å² and 207 atoms; the film is strained by +4.5% and −0.9% in the plane and −0.9% along its normal", "values": {"electron_barrier_eV": 0.92, "hole_barrier_eV": 4.34, "work_of_separation_J_per_m2": 0.7, "shortest_distance_across_A": 2.0, "interface_dipole_eV": 0.88}, "standard_errors": {}, "definitions": {"electron_barrier_eV": "The substrate's conduction edge less the Fermi level.", "hole_barrier_eV": "The Fermi level less the substrate's valence edge.", "work_of_separation_J_per_m2": "The energy to part the interface into two relaxed slabs, with the film still strained.", "shortest_distance_across_A": "The shortest distance between an atom of the substrate and one of the film.", "interface_dipole_eV": "How far joining raises the film's levels against the substrate's, from where a common vacuum level puts them."}, "search": ["the learned potential PET-MAD, with D3's dispersion, relaxed 30 placings of 3 pairs of endings, and has a work of separation of 0.76 J/m² for this one", "LaNbO₄ ends, before relaxing and in one cell of its face, in O₂, La at 0.9 Å, Nb at 1.2 Å, O₂ at 2.0 Å", "Ni₃Sn₄ ends, before relaxing and in one cell of its face, in Sn, Ni at 0.3 Å, Ni at 0.7 Å, Ni at 1.2 Å"], "other_endings": ["in the same DFT with Ni₃Sn₄ ending in Sn₂, Sn at 1.6 Å, Ni at 1.9 Å, Ni at 2.4 Å, which ranks 0.30 J/m² behind: electron barrier 1.96 eV, hole barrier 3.30 eV, dipole +0.15 eV and work of separation 0.38 J/m², with a bare work function of 4.73 eV for Ni₃Sn₄ and Sn–O nearest across (its joined cell's furthest atom, of Sn, moved 0.41 Å)", "in the same DFT with Ni₃Sn₄ ending in Sn, Sn at 1.3 Å, Ni at 1.7 Å, Ni at 2.1 Å (the cut goes through a plane of Sn₂, and leaves it partly filled, with Sn), which ranks 0.33 J/m² behind: electron barrier 1.79 eV, hole barrier 3.47 eV, dipole −0.04 eV and work of separation 0.37 J/m², with a bare work function of 4.38 eV for Ni₃Sn₄ and Sn–O nearest across (its joined cell's furthest atom, of Sn, moved 0.71 Å)"], "bonding": "shortest distance across 2.00 Å (Ni–O, the film's atom first); contacts within 1.17 times their covalent radii and 0.7 Å of both atoms' shortest: Ni–O 4.6 per nm² at 2.00–2.21 Å, Sn–O 2.3 per nm² at 2.19–2.20 Å, Ni–La 3.5 per nm² at 2.98–3.81 Å, Sn–La 1.2 per nm² at 3.23 Å", "structure": {"cell_A": [[-4.784, 5.542, 0.0], [-10.793, -5.542, 0.0], [0.0, 0.0, 50.4]], "symbols": "O O La Nb O O O O Nb La O O O O La Nb O O O O Nb La O O O O La Nb O O O O Nb La O O O O La Nb O O O O Nb La O O O O La Nb O O O O Nb La O O O O La Nb O O O O Nb La O O O O La Nb O O O O Nb La O O O O La Nb O O O O Nb La O O O O La Nb O O O O Nb La O O O O La Nb O O O O Nb La O O O O La Nb O O O O Nb La O O O O La Nb O O O O Nb La O O Sn Sn Sn Ni Ni Ni Sn Sn Sn Sn Ni Ni Ni Sn Sn Sn Sn Ni Ni Ni Sn Sn Sn Sn Ni Ni Ni Sn Sn Sn Sn Ni Ni Ni Sn Sn Sn Sn Ni Ni Ni Sn Sn Sn Sn Ni Ni Ni Sn Sn Sn Sn Ni Ni Ni Sn Sn Sn Sn Ni Ni Ni Sn", "substrate_atoms": 144, "positions_from_the_learned_potential_A": [[-5.12, 4.47, 7.63], [-7.45, 1.09, 7.63], [-8.89, 2.78, 8.51], [-6.49, 0.01, 8.74], [-2.54, -1.26, 9.53], [-5.24, 1.27, 9.53], [-7.92, 1.34, 10.34], [-5.06, -1.33, 10.34], [-3.89, 0.0, 11.1], [-6.29, 2.77, 11.43], [-10.27, 0.82, 12.27], [-2.71, -0.82, 12.27], [-7.71, 1.94, 13.31], [-5.28, -1.94, 13.31], [-6.49, 0.0, 14.18], [-8.88, 2.77, 14.48], [-10.02, 1.46, 15.29], [-2.96, -1.46, 15.29], [-5.15, 4.08, 16.04], [-7.42, 1.46, 16.04], [-6.29, 2.77, 16.85], [-3.89, -0.0, 17.15], [-7.46, 3.6, 18.02], [-5.11, 1.94, 18.02], [-4.91, 4.71, 19.04], [-7.67, 0.83, 19.04], [-8.88, 2.77, 19.91], [-6.49, 0.0, 20.21], [-7.22, 4.23, 21.03], [-5.36, 1.31, 21.03], [-7.95, 1.31, 21.77], [-5.03, -1.31, 21.77], [-3.89, -0.0, 22.59], [-6.29, 2.77, 22.89], [-10.26, 0.83, 23.75], [-2.72, -0.83, 23.75], [-7.71, 1.92, 24.75], [-5.27, -1.95, 24.81], [-6.47, -0.01, 25.6], [-8.86, 2.74, 25.94], [-10.11, 1.51, 26.74], [-7.68, 4.04, 26.72], [-5.07, 4.1, 27.58], [-7.54, 1.38, 27.4], [-6.3, 2.71, 28.13], [-3.94, 0.0, 28.78], [-7.64, 3.45, 29.23], [-5.45, 1.84, 29.52], [-10.72, -1.07, 7.63], [-2.26, 1.09, 7.63], [-3.69, 2.78, 8.51], [-1.3, 0.01, 8.74], [-12.93, -1.26, 9.53], [-10.85, -4.27, 9.53], [-2.73, 1.34, 10.34], [-4.65, 4.21, 10.34], [-14.28, 0.0, 11.1], [-11.89, -2.77, 11.43], [-5.08, 0.82, 12.27], [-13.1, -0.82, 12.27], [-2.51, 1.94, 13.31], [-4.87, 3.6, 13.31], [-1.3, 0.0, 14.18], [-3.69, 2.77, 14.48], [-4.82, 1.46, 15.29], [-13.35, -1.46, 15.29], [-10.75, -1.46, 16.04], [-2.23, 1.46, 16.04], [-11.89, -2.77, 16.85], [-14.28, -0.0, 17.15], [-13.06, -1.94, 18.02], [-10.71, -3.6, 18.02], [-10.51, -0.83, 19.04], [-2.48, 0.83, 19.04], [-3.69, 2.77, 19.91], [-1.3, 0.0, 20.21], [-12.82, -1.31, 21.03], [-10.96, -4.23, 21.03], [-2.76, 1.31, 21.77], [-4.62, 4.23, 21.77], [-14.28, -0.0, 22.59], [-11.89, -2.77, 22.89], [-5.07, 0.83, 23.75], [-13.1, -0.83, 23.75], [-2.53, 1.95, 24.84], [-4.87, 3.58, 24.87], [-1.31, -0.01, 25.63], [-3.67, 2.76, 26.02], [-4.94, 1.5, 26.84], [-13.27, -1.47, 26.79], [-10.58, -1.5, 27.51], [-2.44, 1.51, 27.56], [-11.89, -2.76, 28.24], [-14.23, 0.06, 28.59], [-12.71, -1.66, 29.48], [-11.05, -3.86, 29.46], [-5.53, -1.07, 7.63], [-12.64, 1.09, 7.63], [-9.29, -2.77, 8.51], [-11.69, 0.01, 8.74], [-7.73, -1.26, 9.53], [-10.44, 1.27, 9.53], [-8.33, -4.2, 10.34], [-10.25, -1.33, 10.34], [-9.09, 0.0, 11.1], [-6.69, -2.77, 11.43], [-10.68, -4.72, 12.27], [-7.91, -0.82, 12.27], [-8.11, -3.6, 13.31], [-10.47, -1.94, 13.31], [-11.68, 0.0, 14.18], [-9.29, -2.77, 14.48], [-10.43, -4.08, 15.29], [-8.16, -1.46, 15.29], [-5.56, -1.46, 16.04], [-12.61, 1.46, 16.04], [-6.69, -2.77, 16.85], [-9.09, -0.0, 17.15], [-7.87, -1.94, 18.02], [-10.3, 1.94, 18.02], [-5.31, -0.83, 19.04], [-12.86, 0.83, 19.04], [-9.29, -2.77, 19.91], [-11.68, 0.0, 20.21], [-7.63, -1.31, 21.03], [-10.55, 1.31, 21.03], [-8.36, -4.23, 21.77], [-10.22, -1.31, 21.77], [-9.09, -0.0, 22.59], [-6.69, -2.77, 22.89], [-10.67, -4.71, 23.75], [-7.91, -0.83, 23.75], [-8.16, -3.59, 24.72], [-10.49, -1.95, 24.79], [-11.68, 0.0, 25.59], [-9.31, -2.8, 25.94], [-10.58, -4.04, 26.76], [-8.04, -1.53, 26.76], [-5.47, -1.46, 27.61], [-8.06, -4.06, 27.29], [-6.78, -2.79, 28.09], [-9.05, -0.04, 28.66], [-7.74, -1.98, 29.45], [-10.96, 1.31, 29.17], [-8.26, 3.64, 42.77], [-6.36, -0.7, 42.57], [-5.41, 2.16, 41.2], [-4.28, -0.31, 40.81], [-7.83, 2.62, 40.5], [-6.7, 0.1, 39.99], [-5.5, -2.43, 39.88], [-4.66, 0.55, 38.4], [-7.49, 1.76, 38.15], [-5.43, -2.64, 36.85], [-5.44, 2.18, 36.51], [-4.26, -0.36, 36.11], [-7.84, 2.58, 35.75], [-6.69, 0.06, 35.32], [-9.43, 1.19, 34.11], [-3.87, -1.31, 33.95], [-6.64, -0.19, 32.28], [-5.45, -2.62, 32.35], [-5.46, 2.08, 31.57], [-4.26, -0.39, 31.67], [-7.98, 2.76, 31.25], [-11.85, 1.8, 42.77], [-9.96, -2.55, 42.57], [-9.0, 0.32, 41.2], [-7.88, -2.15, 40.81], [-11.43, 0.77, 40.5], [-10.29, -1.75, 39.99], [-9.1, -4.28, 39.88], [-8.25, -1.3, 38.4], [-11.08, -0.09, 38.15], [-9.03, -4.49, 36.85], [-9.04, 0.34, 36.51], [-7.86, -2.2, 36.11], [-11.49, 0.76, 35.71], [-10.29, -1.77, 35.31], [-13.0, -0.7, 34.0], [-7.54, -3.07, 33.84], [-10.21, -1.97, 32.25], [-8.98, -4.56, 32.2], [-9.02, 0.4, 31.74], [-7.87, -2.25, 31.41], [-11.44, 0.93, 31.25], [-15.45, -0.05, 42.77], [-2.76, 1.15, 42.57], [-12.6, -1.53, 41.2], [-11.48, -4.0, 40.81], [-4.23, 4.46, 40.5], [-3.1, 1.95, 39.99], [-1.91, -0.59, 39.88], [-11.85, -3.15, 38.4], [-3.89, 3.61, 38.15], [-1.84, -0.79, 36.85], [-12.63, -1.51, 36.51], [-11.46, -4.05, 36.11], [-4.26, 4.43, 35.68], [-3.09, 1.91, 35.29], [-5.8, 2.96, 34.02], [-11.05, -4.9, 33.84], [-2.94, 1.67, 32.24], [-1.9, -0.83, 32.35], [-12.68, -1.48, 31.53], [-11.36, -4.17, 31.4], [-4.42, 4.46, 31.4]], "relaxed_positions_A": [[-5.12, 4.47, 7.63], [-7.45, 1.09, 7.63], [-8.89, 2.78, 8.51], [-6.49, 0.01, 8.74], [-2.54, -1.26, 9.53], [-5.24, 1.27, 9.53], [-7.92, 1.34, 10.34], [-5.06, -1.33, 10.34], [-3.89, 0.0, 11.1], [-6.29, 2.77, 11.43], [-10.27, 0.82, 12.27], [-2.71, -0.82, 12.27], [-7.71, 1.94, 13.31], [-5.28, -1.94, 13.31], [-6.49, 0.0, 14.18], [-8.88, 2.77, 14.48], [-10.02, 1.46, 15.29], [-2.96, -1.46, 15.29], [-5.15, 4.08, 16.04], [-7.42, 1.46, 16.04], [-6.29, 2.77, 16.85], [-3.89, 0.0, 17.15], [-7.46, 3.6, 18.02], [-5.11, 1.94, 18.02], [-4.91, 4.71, 19.04], [-7.67, 0.83, 19.04], [-8.88, 2.77, 19.91], [-6.49, 0.0, 20.21], [-7.22, 4.23, 21.03], [-5.36, 1.31, 21.03], [-7.95, 1.31, 21.77], [-5.03, -1.31, 21.77], [-3.89, 0.0, 22.59], [-6.29, 2.77, 22.89], [-10.26, 0.83, 23.75], [-2.72, -0.83, 23.75], [-7.72, 1.91, 24.75], [-5.26, -1.94, 24.8], [-6.47, -0.01, 25.64], [-8.86, 2.74, 25.94], [-10.12, 1.51, 26.74], [-7.67, 4.03, 26.71], [-5.05, 4.09, 27.57], [-7.56, 1.39, 27.43], [-6.3, 2.71, 28.15], [-3.95, 0.02, 28.8], [-7.55, 3.52, 29.28], [-5.45, 1.81, 29.5], [-10.72, -1.07, 7.63], [-2.26, 1.09, 7.63], [-3.69, 2.78, 8.51], [-1.3, 0.01, 8.74], [-12.93, -1.26, 9.53], [-10.85, -4.27, 9.53], [-2.73, 1.34, 10.34], [-4.65, 4.21, 10.34], [-14.28, 0.0, 11.1], [-11.89, -2.77, 11.43], [-5.08, 0.82, 12.27], [-13.1, -0.82, 12.27], [-2.51, 1.94, 13.31], [-4.87, 3.6, 13.31], [-1.3, 0.0, 14.18], [-3.69, 2.77, 14.48], [-4.82, 1.46, 15.29], [-13.35, -1.46, 15.29], [-10.75, -1.46, 16.04], [-2.23, 1.46, 16.04], [-11.89, -2.77, 16.85], [-14.28, 0.0, 17.15], [-13.06, -1.94, 18.02], [-10.71, -3.6, 18.02], [-10.51, -0.83, 19.04], [-2.48, 0.83, 19.04], [-3.69, 2.77, 19.91], [-1.3, 0.0, 20.21], [-12.82, -1.31, 21.03], [-10.96, -4.23, 21.03], [-2.76, 1.31, 21.77], [-4.62, 4.23, 21.77], [-14.28, 0.0, 22.59], [-11.89, -2.77, 22.89], [-5.07, 0.83, 23.75], [-13.1, -0.83, 23.75], [-2.54, 1.94, 24.82], [-4.86, 3.6, 24.84], [-1.32, -0.0, 25.66], [-3.69, 2.78, 26.02], [-4.95, 1.51, 26.8], [-13.26, -1.48, 26.78], [-10.56, -1.51, 27.49], [-2.44, 1.52, 27.57], [-11.89, -2.75, 28.25], [-14.23, 0.06, 28.62], [-12.69, -1.63, 29.47], [-11.03, -3.84, 29.47], [-5.53, -1.07, 7.63], [-12.64, 1.09, 7.63], [-9.29, -2.77, 8.51], [-11.69, 0.01, 8.74], [-7.73, -1.26, 9.53], [-10.44, 1.27, 9.53], [-8.33, -4.2, 10.34], [-10.25, -1.33, 10.34], [-9.09, 0.0, 11.1], [-6.69, -2.77, 11.43], [-10.68, -4.72, 12.27], [-7.91, -0.82, 12.27], [-8.11, -3.6, 13.31], [-10.47, -1.94, 13.31], [-11.68, 0.0, 14.18], [-9.29, -2.77, 14.48], [-10.43, -4.08, 15.29], [-8.16, -1.46, 15.29], [-5.56, -1.46, 16.04], [-12.61, 1.46, 16.04], [-6.69, -2.77, 16.85], [-9.09, 0.0, 17.15], [-7.87, -1.94, 18.02], [-10.3, 1.94, 18.02], [-5.31, -0.83, 19.04], [-12.86, 0.83, 19.04], [-9.29, -2.77, 19.91], [-11.68, 0.0, 20.21], [-7.63, -1.31, 21.03], [-10.55, 1.31, 21.03], [-8.36, -4.23, 21.77], [-10.22, -1.31, 21.77], [-9.09, 0.0, 22.59], [-6.69, -2.77, 22.89], [-10.67, -4.71, 23.75], [-7.91, -0.83, 23.75], [-8.16, -3.61, 24.72], [-10.47, -1.94, 24.77], [-11.68, -0.0, 25.62], [-9.31, -2.8, 25.94], [-10.57, -4.04, 26.74], [-8.02, -1.55, 26.75], [-5.45, -1.47, 27.61], [-8.06, -4.07, 27.31], [-6.76, -2.82, 28.11], [-9.04, -0.08, 28.68], [-7.72, -2.01, 29.46], [-10.94, 1.3, 29.2], [-8.26, 3.68, 42.86], [-6.36, -0.67, 42.66], [-5.41, 2.2, 41.28], [-4.28, -0.27, 40.89], [-7.83, 2.65, 40.58], [-6.7, 0.13, 40.07], [-5.5, -2.4, 39.97], [-4.66, 0.58, 38.48], [-7.49, 1.79, 38.24], [-5.43, -2.61, 36.93], [-5.44, 2.22, 36.6], [-4.26, -0.32, 36.2], [-7.85, 2.64, 35.85], [-6.7, 0.09, 35.38], [-9.43, 1.24, 34.19], [-3.88, -1.27, 34.02], [-6.65, -0.18, 32.26], [-5.46, -2.61, 32.39], [-5.48, 2.09, 31.69], [-4.26, -0.37, 31.73], [-7.98, 2.79, 31.31], [-11.85, 1.83, 42.86], [-9.95, -2.51, 42.66], [-9.0, 0.35, 41.28], [-7.88, -2.12, 40.89], [-11.43, 0.8, 40.58], [-10.29, -1.72, 40.07], [-9.1, -4.25, 39.97], [-8.25, -1.27, 38.48], [-11.08, -0.05, 38.24], [-9.03, -4.46, 36.93], [-9.04, 0.37, 36.6], [-7.86, -2.17, 36.2], [-11.48, 0.82, 35.81], [-10.29, -1.71, 35.34], [-13.02, -0.64, 34.11], [-7.54, -3.05, 33.9], [-10.23, -1.94, 32.27], [-8.98, -4.56, 32.28], [-9.04, 0.42, 31.82], [-7.89, -2.26, 31.43], [-11.45, 0.93, 31.3], [-15.45, -0.02, 42.86], [-2.76, 1.18, 42.66], [-12.6, -1.5, 41.28], [-11.48, -3.97, 40.89], [-4.23, 4.5, 40.58], [-3.1, 1.98, 40.07], [-1.91, -0.55, 39.97], [-11.85, -3.12, 38.48], [-3.89, 3.64, 38.24], [-1.83, -0.76, 36.93], [-12.63, -1.48, 36.6], [-11.46, -4.02, 36.2], [-4.27, 4.49, 35.8], [-3.09, 1.96, 35.33], [-5.82, 3.01, 34.12], [-11.05, -4.86, 33.9], [-2.95, 1.71, 32.28], [-1.89, -0.8, 32.41], [-12.7, -1.44, 31.63], [-11.36, -4.13, 31.42], [-4.43, 4.46, 31.47]], "largest_force_eV_per_A": 0.054}, "run_times": ["structure search with the learned potential PET-MAD and D3 (207 atoms): 457 s on 16 vCPUs (AMD EPYC).", "r²SCAN+rVV10 potentials and edges of a bulk crystal in our DFT code (12 atoms): 7 s on 16 vCPUs (AMD EPYC).", "HSE06 band edges of a bulk crystal in our DFT code (12 atoms): 18 s on 16 vCPUs (Intel Xeon).", "r²SCAN+rVV10 relaxation of a slab in our DFT code, 7 runs (63 to 207 atoms): 68 to 977 s each on 16 vCPUs (AMD EPYC, Intel Xeon).", "r²SCAN+rVV10 single point of a slab in our DFT code, 3 runs (207 atoms): 384 to 520 s each on 60 vCPUs (AMD EPYC).", "r²SCAN+rVV10 single point of a slab in our DFT code, 4 runs (63 to 144 atoms): 177 to 408 s each on 16 vCPUs (Intel Xeon)."]}